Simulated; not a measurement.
{"reaction": "MoOCl4 + cyclo[OSiH2OSiH2OSiH2OSiH2] → MoO(OSiH2OSiH2OSiH2OSiH2Cl)Cl3", "site": "cyclo[OSiH2OSiH2OSiH2OSiH2] stands for a siloxane ring of four Si. The surface is silica.", "what": "Exchange, which opens the ring. It breaks Mo–Cl and Si–O, and makes Mo–O and Si–Cl.", "about": "In area-selective deposition, unwanted growth often starts at a few sites or flaws of the surface that should stay bare. This is one first reaction at such a site, of a precursor, a fragment of one, an inhibitor, a co-reactant or a by-product. The second reactant is a small molecule that stands for one site of a surface, and its other groups only cap the bonds that would go on into the solid. It's free in the gas, so it lacks the solid's stiffness, crowding and neighbouring sites, and a cap that bends round and binds can set a value or a trend. Each molecule is taken as a monomer, though some dimerise, as many of Al's do. The entropies and rates are those of two free molecules, so they don't give a chance of sticking to a surface. The reaction was listed by rule, so the same pair may react faster in another way, and its molecules may never have been made. A complex may be held by a cap, and needn't be the lowest. Formulas show which atoms were joined at the start, and no multiple bonds.", "method": {"program": "PySCF 2.15.1, in Gaussian basis sets with density fitting. Elements beyond Kr have scalar-relativistic core potentials, and lighter ones no relativity.", "search": "The learned potential OrbMol-v2 searched each molecule's shapes, conformers and spins. It sought the path from random guesses with the bonds half made, and by drawing the free molecules together, and followed each saddle down on both sides. Isomers of one complex are taken to interconvert freely.", "structures": "The lowest few forms of each molecule and the lowest path's saddles were relaxed in ωB97X-D3(BJ), in def2-TZVP with def2-SVP on C and H. So were that path's intermediates, and the reactants' complex and the deepest one where the potential binds them by over 34 kJ/mol, in one whole spin. That functional also gave the harmonic vibrations (by finite differences), the dipoles, the Mayer bond orders and the Hirshfeld charges, whose free atoms are spherical, spin-restricted Hartree–Fock ones.", "energies": "Single points on those structures in def2-TZVPD, with no counterpoise correction. ωB97M-V is the main method, and each molecule has the spin that is lowest in it. Open shells are unrestricted, and so is a singlet saddle, pair's complex or molecule with a partly filled d shell, where ωB97X-D3(BJ) finds that lower. Those states were tested for stability only in that functional, from which the others start. The d⁰ molecules of Cr, Ru and Os were tested too, unless a doubt says otherwise, but are taken as open shells only where all four functionals prefer that by 8 kJ/mol or more, since exact exchange favours it. Other singlet molecules are restricted and untested. r²SCAN has no exact exchange, and usually puts barriers too low. Spin–orbit coupling is left out, but for the levels of free O, OH and halogen atoms, which are from separate first-order PBE0 runs in our DFT code.", "thermal_terms": "Ideal gases at 1 bar, of rigid rotors with unscaled harmonic vibrations, each in one conformer. The entropy of modes under about 100 cm⁻¹ is damped by Grimme's formula. All the methods share these terms.", "rates": "Transition-state theory from the free reactants over each saddle, with Eckart's tunnelling. That is in series with their meeting, as hard spheres 5 Å across, and with the products' parting, by detailed balance with such a meeting (or for a single product, with its falling apart at kT/h). They're forward rates, in the limit of high pressure, with any complex in a steady state. An error of 10 kJ/mol changes one eightfold at 300 °C. The shared entropies' error can be tenfold too, and isn't in the spread."}, "known_errors": ["Against measurements on small molecules, ωB97M-V missed three of our five marks. Its reaction enthalpies are off by 7 kJ/mol on average (8%) in 27 cases with no transition metal, which passed, and by 20 (24%) in 14 with one, which missed. Its 16 rates of abstraction are off threefold on average, which passed. Its 12 other rates are off twentyfold, and their changes between like cases by 106%, which missed. The worst are its only two of transition metals: Ti(NMe2)4 with NH3 is ten million times too slow, for no known reason, and Fe(CO)4 with H2, which changes spin, 20,000 times too fast. Its 20 activation energies are off by 7 kJ/mol (42%), which missed. In that order CCSD(T), which lacks that Ti case, is off by 6%, 16%, elevenfold, eightfold and 21%. Four more cases have no calculated rate. Nearly all the rates are of silanes and germanes, and none is of Mo, W, Ru, Rh or Ir, nor of an exchange between centres, a silylation, an addition to an oxo or a transfer of O.", "In 47 random cases with a rate, most of them small, a separate search from other random starts gave one over ten times higher in 1 (2%), by 300,000 times, and over ten times lower in 2.", "DFT refines only the potential's lowest saddle for a stage, unless that fails. ", "No site's model was checked against a measurement on a surface. So a small difference between two sites may be chance."], "molecules": {"MoOCl4": {"spin": "singlet", "reacting_bonds": ["Mo–Cl 2.27 Å, order 1.09"], "charges_e": ["Mo +0.82"], "dipole_D": 0.01, "symmetry_number": 4}, "cyclo[OSiH2OSiH2OSiH2OSiH2]": {"spin": "singlet", "reacting_bonds": ["Si–O 1.63 Å, order 1.12"], "charges_e": ["Si +0.50"], "dipole_D": 0.0, "symmetry_number": 4}, "MoO(OSiH2OSiH2OSiH2OSiH2Cl)Cl3": {"spin": "singlet", "reacting_bonds": ["Mo–O 1.83 Å, order 1.03", "Si–Cl 2.05 Å, order 1.11"], "charges_e": ["Mo +0.88", "Si +0.42"], "dipole_D": 2.83, "symmetry_number": 1}}, "the_parted_bond_in_the_product": "Mo–Cl 4.57 Å, order 0.00", "reaction_enthalpy_at_298_K_kJ_mol": {"ωB97M-V": -42.4, "PW6B95-D3(BJ)": -44.3, "PBE0-D3(BJ)": -33.9, "r²SCAN-D4": -26.3, "range": "18.0 kJ/mol, 49% of their mean size", "signs": "agree"}, "of_which_zero_point_kJ_mol": 5.3, "reaction_entropy_at_298_K_J_mol_K": -190.3, "ωB97M-V_reaction_free_energy_at_1_bar_kJ_mol": {"100 °C": 28.7, "200 °C": 47.6, "300 °C": 66.2, "400 °C": 84.6}, "paths": [{"whole_spin": "singlet", "tries": 128, "path": "The lowest found. A lower one may exist.", "stages": [{"saddle_between": "the reactants' complex and the product, by descents on the potential, whose saddle is like this one", "imaginary_mode_cm-1": "152i", "enthalpy_over_the_free_reactants_at_298_K_kJ_mol": {"ωB97M-V": 53.7, "PW6B95-D3(BJ)": 47.0, "PBE0-D3(BJ)": 55.8, "r²SCAN-D4": 62.4, "range": "15.4 kJ/mol, 28% of their mean size", "signs": "agree"}, "of_which_zero_point_kJ_mol": 4.6, "entropy_at_298_K_J_mol_K": -204.6, "parting": ["Mo–Cl 2.63 Å, order 0.53", "Si–O 1.95 Å, order 0.51"], "forming": ["Mo–O 1.99 Å, order 0.56", "Si–Cl 2.27 Å, order 0.73"], "charge_on_the_first_reactants_atoms_e": 0.12, "structure_Å": "Mo 0.00 0.00 0.00; Cl -1.67 0.53 1.51; Cl 1.54 0.27 1.60; Cl 1.56 0.06 -1.65; Cl -0.02 2.61 -0.33; O -0.27 -1.61 -0.02; O -3.52 1.57 -1.15; Si -2.04 2.32 -1.30; H -1.74 2.57 -2.72; H -2.42 3.59 -0.62; O -1.35 0.51 -1.37; Si -2.22 -0.65 -2.25; H -1.20 -1.57 -2.77; H -2.93 0.07 -3.33; O -3.21 -1.48 -1.28; Si -4.23 -1.59 -0.01; H -3.48 -2.08 1.16; H -5.31 -2.53 -0.39; O -4.90 -0.14 0.33; Si -4.75 1.43 -0.09; H -4.47 2.24 1.12; H -6.00 1.86 -0.75"}], "lowest_complexes_found": [{"what": "the reactants' complex", "enthalpy_over_the_free_reactants_at_298_K_kJ_mol": {"ωB97M-V": -40.7, "PW6B95-D3(BJ)": -47.1, "PBE0-D3(BJ)": -36.6, "r²SCAN-D4": -29.7, "range": "17.4 kJ/mol, 45% of their mean size", "signs": "agree"}, "entropy_at_298_K_J_mol_K": -189.6, "parting": ["Mo–Cl 2.29 Å, order 1.05", "Si–O 1.68 Å, order 0.94"], "forming": ["Mo–O 2.58 Å, order 0.15", "Si–Cl 3.28 Å, order 0.04"], "charge_on_the_first_reactants_atoms_e": 0.1}]}], "rates": {"°C": [100, 200, 300, 400], "log10_rate_constant_cm3_per_molecule_and_s": {"ωB97M-V": [-24.6, -22.8, -21.5, -20.6], "PW6B95-D3(BJ)": [-23.6, -22.0, -20.9, -20.1], "PBE0-D3(BJ)": [-24.9, -23.0, -21.7, -20.8], "r²SCAN-D4": [-25.8, -23.7, -22.3, -21.3], "range": [2.2, 1.7, 1.4, 1.2]}, "ωB97M-V_log10_chance_per_collision": [-14.9, -13.2, -12.0, -11.1], "ωB97M-V_limited_at_300_°C_by": "a saddle", "ωB97M-V_tunnelling_factor_at_the_highest_saddle": [1.0, 1.0, 1.0, 1.0]}, "doubts": ["Some of these results are doubtful; see the notes after them."], "notes_on_the_results": {"doubts": ["In the product the new group has bent back and binds the metal again (Mo–O 2.59 Å, order 0.15), which lowers its enthalpy and entropy. A surface may not allow that, unless it's by a neighbouring group of the site itself."]}, "run_times": ["search over shapes, conformers and spins, with the learned potential OrbMol-v2, 3 runs (6 to 22 atoms): 26 to 168 s each on 4 vCPUs (AMD EPYC, Intel Xeon).", "ωB97X-D3(BJ) relaxations and vibrations, and single points in four functionals, in PySCF (6 atoms): 326 s on 8 vCPUs (AMD EPYC).", "ωB97X-D3(BJ) relaxations and vibrations, and single points in four functionals, in PySCF (16 atoms): 630 s on 16 vCPUs (AMD EPYC).", "ωB97X-D3(BJ) relaxations and vibrations, and single points in four functionals, in PySCF (22 atoms): 5,834 s on 32 vCPUs (Intel Xeon).", "search for a reaction's path, with the learned potential OrbMol-v2, 2 runs (22 atoms): 506 to 743 s each on 16 vCPUs (AMD EPYC, Intel Xeon).", "ωB97X-D3(BJ) saddle search and vibrations, and single points in four functionals, in PySCF (22 atoms): 2,501 s on 32 vCPUs (AMD EPYC).", "ωB97X-D3(BJ) relaxation of a complex, its vibrations, and single points in four functionals, in PySCF (22 atoms): 4,882 s on 32 vCPUs (AMD EPYC)."]}